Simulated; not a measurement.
{"series": "Adsorption of NHx on Ge(100)-(2×1), with one SH and one H on each dimer, and every SH on the same side of the row", "what_changes": "the number of H", "about": "These values are gathered from the members' own records, and the series may have further members that aren't given here. A pair of members is compared in the methods that have both. The methods disagree on it if two put it in opposite orders, each by more than any stated margin, and it's otherwise too close to tell if one is within that margin. Signs are counted likewise. A percentage is null where the mean size is within the margin. Agreement between methods doesn't show that they're right.", "quantities": [{"quantity": "adsorption energy, in eV", "methods_and_checks": ["Plane-wave PAW DFT, with one adsorbate in a periodic slab's cell. A learned potential proposed the poses, r²SCAN+rVV10 relaxed the best, and the other functionals took its lowest structure, which they relaxed again on metals and left as it was elsewhere, so another form may be lower in them. Each value is for the lowest structure found in which the adsorbate stays whole, counted from the clean slab and the free adsorbate, and is negative for binding. A member that reacted in every start, or in effect in its lowest structure, is missing. Reactions weren't searched for and no barrier was calculated, so a member with no remark on a lower product may be only metastable too. Members can also differ in their cell, as each one's coverage shows, and unlike surfaces in their slab's thickness and in how fully they're ended."], "members": [{"member": "N", "note": "0.8 per nm²; N bonded to the surface's Ge at 1.81 Å, with 1 Ge–Ge bond of the slab opened, reaching below the outermost atoms; the search also met a lower product of a reaction, at -4.50 eV in r²SCAN+rVV10; its class is unchecked against measurements", "r²SCAN+rVV10": -3.34, "rev-vdW-DF2": -3.65, "RPBE-D3": -3.46, "HSE06-D3": -3.25, "ωB97M-V": -3.13}, {"member": "NH2", "note": "0.8 per nm²; N bonded to the surface's Ge at 1.88 Å, hydrogen-bonded, with 1 Ge–Ge bond of the slab opened; the search also met a lower product of a reaction, at -2.12 eV in r²SCAN+rVV10; that product may have a partly filled band, so its energy may depend more than usual on the coverage; its class is unchecked against measurements; its own record has a doubt", "r²SCAN+rVV10": -1.54, "rev-vdW-DF2": -1.71, "RPBE-D3": -1.54, "HSE06-D3": -1.58, "ωB97M-V": -1.43}, {"member": "NH3", "note": "0.8 per nm²; hydrogen-bonded; its class is unchecked against measurements", "r²SCAN+rVV10": -0.43, "rev-vdW-DF2": -0.4, "RPBE-D3": -0.41, "HSE06-D3": -0.42, "ωB97M-V": -0.34}], "agreement": {"margin": 0.05, "all methods": {"on_each_member's_sign": {"agree": 3, "disagree": 0}, "on_each_pair's_order": {"agree": 3, "disagree": 0}}, "rev-vdW-DF2 against r²SCAN+rVV10": {"on_each_member's_sign": {"agree": 3, "disagree": 0}, "on_each_pair's_order": {"agree": 3, "disagree": 0}, "mean_difference": -0.15, "mean_absolute_difference_as_percent_of_the_mean_size": 9.6, "mean_absolute_difference_in_changes_between_members_as_percent_of_their_mean_size": 11.7}, "RPBE-D3 against r²SCAN+rVV10": {"on_each_member's_sign": {"agree": 3, "disagree": 0}, "on_each_pair's_order": {"agree": 3, "disagree": 0}, "mean_difference": -0.0333, "mean_absolute_difference_as_percent_of_the_mean_size": 2.6, "mean_absolute_difference_in_changes_between_members_as_percent_of_their_mean_size": 4.8}, "HSE06-D3 against r²SCAN+rVV10": {"on_each_member's_sign": {"agree": 3, "disagree": 0}, "on_each_pair's_order": {"agree": 3, "disagree": 0}, "mean_difference": 0.02, "mean_absolute_difference_as_percent_of_the_mean_size": 2.6, "mean_absolute_difference_in_changes_between_members_as_percent_of_their_mean_size": 4.5}, "ωB97M-V against r²SCAN+rVV10": {"on_each_member's_sign": {"agree": 3, "disagree": 0}, "on_each_pair's_order": {"agree": 3, "disagree": 0}, "mean_difference": 0.137, "mean_absolute_difference_as_percent_of_the_mean_size": 7.7, "mean_absolute_difference_in_changes_between_members_as_percent_of_their_mean_size": 4.1}}}]}